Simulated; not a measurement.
{"property": "local vibrational modes of a defect", "host": "cubic BN", "formula": "BN", "defect": "Si on a site of B paired with a vacancy of B", "symbol": "Si_B–v_B", "charge": "0", "space_group_of_the_host": "F-43m", "series": ["Local modes of Si on a site of B paired with another defect, in cubic BN", "Local modes of Si_B–v_B in cubic BN, by charge", "Local modes of Si_B–v_B(0) across hosts"], "method": "Every value is calculated by DFT, and not measured, in the plane-wave PAW program VASP 6.6.1, and is in the meta-GGA r²SCAN unless it's under another method's name. The cell has 96 sites, on the lattice of r²SCAN in our DFT code, with one mean-value k-point, a cutoff of 500 eV and the PAW files B_GW, N_GW_new and Si. Each run began with a rough one in PBEsol. The form and spin that it starts from were the lowest at this charge in HSE06, in a search of many sites, shapes and spins in our DFT code, on an earlier build, in which this charge is stable for some Fermi levels. That leaves out states whose carrier spreads into the host's bands. Such a search misses a lower form in about 4% of cases. r²SCAN relaxed that start, and moved the light atom (Si#1) by ±0.02 Å along three axes. The other force constants began as the perfect supercell's in r²SCAN, with guessed springs for new bonds. Those that a local mode needs were then calculated, by further moves along it, until at least 95% of it lay along calculated moves. That analysis is by our own code. To compare methods, the screened hybrid HSE06 and the GGAs PBEsol and RPBE were each set to relax the defect in that cell, and to move one light atom there along its stiffest axis. All keep that one lattice. Each method's own would change its values. There is no dispersion term, spin–orbit coupling, temperature or zero-point expansion of the lattice.", "lab_check": "For modes of heavier atoms, r²SCAN passed a check against 45 measured lines in semiconductors, with none in an oxide. It found no mode for one. Its harmonic values of the rest were 2.0% off on average and 9% at worst, and its changes between defects in one host were 8% off, with the right sign in 269 of the 270 that were over 3%. HSE06 was about 2% off, and PBEsol and RPBE 3 to 4% too low. Over both H and heavier atoms, 45 isotope shifts were 4.6% off. Most of the measured lines were read in abstracts, reviews and tables, and no mode in a gap of the host's bands was among them.", "known_error": "In 95 defects in oxides, nitrides and other crystals with wide gaps, a cell of about twice this size changed local modes by 0.5% on average and 2.6% at most, but for one that relaxed otherwise. A 2×2×2 k-mesh changed those of about 120 defects by 0.2% on average and 3% at most. Harder PAW files at 950 eV changed 115 defects' modes by 0.5% on average and 7% at most. Moving every atom changed three defects' by at most 0.2%. A mode near a band's edge can count as local in one cell and not in another, and one can be missed if it's weakly localised, above all in a gap, or if it lies mostly on a displaced neighbour. Under 1,000 cm⁻¹ HSE06's values, which come from its forces, are now and then rough. ", "definitions": "A local mode here lies outside the perfect crystal's phonon bands (over 1% above their top, or in a gap and 2.5% clear of them), and has at least 30% of its kinetic energy on the light atoms and their neighbours. The defect's other atoms may have modes of their own, which are given apart, and only where they were calculated and lie over 2% above the bands. The point group is that of the atoms within about 3 Å of the defect, to 0.05 Å. Modes that it makes degenerate are given as one, at their mean, since the cell's shape and its k-points can split them, and can lower the point group too. Wavenumbers are harmonic unless they're called anharmonic, and are for each element's commonest isotope. Whether a mode shows in infrared absorption or Raman scattering isn't calculated. A light atom's force constants and own wavenumbers are with every other atom held, along its three principal axes, and aren't lines of a spectrum. Its quartiles are those of the wavenumbers among which its kinetic energy along that axis is shared once all atoms move. Inside the host's bands these are rough, since they rest mostly on the perfect crystal's force constants, and are no sharp lines. A small v is a vacancy.", "structure_in_r²SCAN": {"shape": "One Si lies on a 4-fold site of B, with 4 N at 1.63 to 1.72 Å. A 4-fold site of B is empty, 2.46 Å from the Si.", "point_group": "Cs", "atoms_Å": {"Si#1": "0.000 0.000 0.000", "N#2": "0.876 -0.883 -1.047", "N#3": "0.907 1.022 0.996", "N#4": "-1.020 -0.909 0.998", "N#5": "-1.022 1.024 -0.927", "N#6": "2.722 -2.730 -0.972", "N#7": "0.770 -2.721 1.036", "N#8": "2.709 -0.779 1.027"}, "largest_force_left_eV/Å": 0.007}, "electrons_in_r²SCAN": {"net_spin_μB": 2, "moments_in_the_atoms'_spheres_μB": {"N#2": 0.06, "N#6": 0.56, "N#7": 0.38, "N#8": 0.29}, "least_gap_within_one_spin_at_the_k_point_eV": 0.56, "energies_of_other_net_spins_above_it_unrelaxed_eV": {"0 μB, with every electron paired (opposed spins weren't tried, and may lie lower)": 0.72, "4 μB": 4.78}}, "top_of_the_host's_phonon_bands_in_r²SCAN": "1312 cm⁻¹, from the force constants of a perfect cell of 216 sites. Those lack the long-range field of the longest longitudinal optical waves, which may lie higher, or in a gap. Without that field a gap among the optical bands can also close, and a mode in it then isn't listed.", "local_modes": "In r²SCAN none was found about Si#1, whose motion is shared among the host's own modes, or only weakly localised.", "light_atoms_in_r²SCAN": [{"atom": "Si#1", "neighbours_Å": {"N#2": 1.627, "N#3": 1.691, "N#4": 1.692, "N#5": 1.718}, "principal_axes": [{"axis": "-0.42 0.42 0.80", "force_constant_eV/Å²": 56.3, "own_wavenumber_cm⁻¹": 740, "quartiles_cm⁻¹": [390, 560, 1050]}, {"axis": "0.70 0.71 -0.01", "force_constant_eV/Å²": 46.8, "own_wavenumber_cm⁻¹": 674, "quartiles_cm⁻¹": [390, 550, 870]}, {"axis": "0.57 -0.56 0.60", "force_constant_eV/Å²": 38.7, "own_wavenumber_cm⁻¹": 613, "quartiles_cm⁻¹": [360, 410, 690]}]}], "own_wavenumber_of_Si#1_along_its_stiffest_axis": {"by_method_cm⁻¹": {"r²SCAN": 740, "HSE06": 749, "PBEsol": 705, "RPBE": 713}, "methods'_range_as_%_of_their_mean": 6.0}, "bonds_by_method_Å": {"mean from Si#1 to N#2 and N#3": {"r²SCAN": 1.659, "HSE06": 1.66, "PBEsol": 1.671, "RPBE": 1.668}}, "host_crystal": {"primitive_cell_Å": ["1.8049 -1.8049 0.0000", "-1.8049 0.0000 -1.8049", "1.8049 1.8049 0.0000"], "supercell_matrices": {"96 sites": [[2, -2, 0], [4, 3, 3], [-2, 1, 3]]}}, "run_times": ["r²SCAN relaxation, force constants and local modes, in VASP, in the small cell (95 atoms): 1,281 s on 16 vCPUs (AMD EPYC).", "HSE06 relaxation and displacements, in VASP, in the small cell (95 atoms): 1,302 s on 32 vCPUs (AMD EPYC).", "PBEsol relaxation and displacements, in VASP, in the small cell (95 atoms): 349 s on 16 vCPUs (AMD EPYC).", "RPBE relaxation and displacements, in VASP, in the small cell (95 atoms): 347 s on 16 vCPUs (Intel Xeon).", "r²SCAN single point at another spin, in VASP, in the small cell, 2 runs (95 atoms): 96 to 116 s each on 16 vCPUs (AMD EPYC)."]}